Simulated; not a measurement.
{"reaction": "MoI4 + AlH3 → MoHI3 + AlH2I", "what": "Exchange of ligands in the gas: I on Mo changes places with H on the Al of AlH3.", "about": "One reaction of two uncharged molecules in the gas. The first is a precursor for atomic layer or chemical vapour deposition, a fragment of one or the product of its earlier exchanges, and the other a co-reactant, etchant, by-product or radical that it may meet. Such reactions run where doses overlap, and are only analogues of those on a surface. The reaction was listed by rule, so the same pair may react faster in another way, and its molecules may never have been made. Each is taken as a monomer, though some, such as BH3 and many of Al's, dimerise. Formulas show which atoms are joined, and no multiple bonds.", "method": {"program": "PySCF 2.15.1, in Gaussian basis sets with density fitting. Elements beyond Kr have scalar-relativistic core potentials, and lighter ones no relativity.", "search": "The learned potential OrbMol-v2 searched each molecule's shapes, conformers and spins. It sought the path from random guesses with the bonds half made, and by drawing the free molecules together, and followed each saddle down on both sides. Isomers of one complex are taken to interconvert freely.", "structures": "The lowest few forms of each molecule and the lowest path's saddles were relaxed in ωB97X-D3(BJ), in def2-TZVP with def2-SVP on C and H. So were that path's intermediates, and the reactants' complex and the deepest one where the potential binds them by over 34 kJ/mol, in one whole spin. That functional also gave the harmonic vibrations (by finite differences), the dipoles, the Mayer bond orders and the Hirshfeld charges, whose free atoms are spherical, spin-restricted Hartree–Fock ones.", "energies": "Single points on those structures in def2-TZVPD, with no counterpoise correction. ωB97M-V is the main method, and each molecule has the spin that is lowest in it. Open shells are unrestricted, and so is a singlet saddle, pair's complex or molecule with a partly filled d shell, where ωB97X-D3(BJ) finds that lower. Those states were tested for stability only in that functional, from which the others start. The d⁰ molecules of Cr, Ru and Os were tested too, unless a doubt says otherwise, but are taken as open shells only where all four functionals prefer that by 8 kJ/mol or more, since exact exchange favours it. Other singlet molecules are restricted and untested. r²SCAN has no exact exchange, and usually puts barriers too low. Spin–orbit coupling is left out, but for the levels of free O, OH and halogen atoms, which are from separate first-order PBE0 runs in our DFT code.", "CCSD(T)": "On restricted Hartree–Fock orbitals with a frozen core, in def2-TZVPP, plus MP2's change on going to def2-QZVPP. It isn't extrapolated to a complete basis. Transition metals' outer s and p shells, and the d shells of Ga to Br and In to I, are correlated in these valence bases with no counterpoise correction, which overbinds their saddles and complexes (by up to 26 kJ/mol, or 39%, in a few tests in MP2).", "thermal_terms": "Ideal gases at 1 bar, of rigid rotors with unscaled harmonic vibrations, each in one conformer. The entropy of modes under about 100 cm⁻¹ is damped by Grimme's formula. All the methods share these terms.", "rates": "Transition-state theory from the free reactants over each saddle, with Eckart's tunnelling. That is in series with their meeting, as hard spheres 5 Å across, and with the products' parting, by detailed balance with such a meeting (or for a single product, with its falling apart at kT/h). They're forward rates, in the limit of high pressure, with any complex in a steady state. An error of 10 kJ/mol changes one eightfold at 300 °C. The shared entropies' error can be tenfold too, and isn't in the spread."}, "known_errors": ["Against measurements on small molecules, ωB97M-V missed three of our five marks. Its reaction enthalpies are off by 7 kJ/mol on average (8%) in 27 cases with no transition metal, which passed, and by 20 (24%) in 14 with one, which missed. Its 16 rates of abstraction are off threefold on average, which passed. Its 12 other rates are off twentyfold, and their changes between like cases by 106%, which missed. The worst are its only two of transition metals: Ti(NMe2)4 with NH3 is ten million times too slow, for no known reason, and Fe(CO)4 with H2, which changes spin, 20,000 times too fast. Its 20 activation energies are off by 7 kJ/mol (42%), which missed. In that order CCSD(T), which lacks that Ti case, is off by 6%, 16%, elevenfold, eightfold and 21%. Four more cases have no calculated rate. Nearly all the rates are of silanes and germanes, and none is of Mo, W, Ru, Rh or Ir, nor of an exchange between centres, a silylation, an addition to an oxo or a transfer of O.", "In 47 random cases with a rate, most of them small, a separate search from other random starts gave one over ten times higher in 1 (2%), by 300,000 times, and over ten times lower in 2.", "DFT refines only the potential's lowest saddle for a stage, unless that fails. "], "molecules": {"MoI4": {"spin": "triplet", "other_spins_over_it_kJ_mol": {"singlet, as one determinant that mixes spins (⟨S²⟩ is 1.01 in ωB97M-V), so the pure spin's gap can be twice this": {"ωB97M-V": 33.4, "PW6B95-D3(BJ)": 30.6, "PBE0-D3(BJ)": 33.5, "r²SCAN-D4": 39.8}}, "reacting_bonds": ["Mo–I 2.53 Å, order 1.28"], "charges_e": ["Mo +0.34"], "dipole_D": 0.0, "symmetry_number": 12}, "AlH3": {"spin": "singlet", "reacting_bonds": ["Al–H 1.59 Å, order 0.95"], "charges_e": ["Al +0.49"], "dipole_D": 0.0, "symmetry_number": 6}, "MoHI3": {"spin": "triplet", "other_spins_over_it_kJ_mol": {"singlet, as one determinant that mixes spins (⟨S²⟩ is 1.00 in ωB97M-V), so the pure spin's gap can be twice this": {"ωB97M-V": 38.3, "PW6B95-D3(BJ)": 33.8, "PBE0-D3(BJ)": 36.9, "r²SCAN-D4": 41.6}}, "reacting_bonds": ["Mo–H 1.65 Å, order 0.97"], "charges_e": ["Mo +0.36"], "dipole_D": 0.47, "symmetry_number": 3}, "AlH2I": {"spin": "singlet", "reacting_bonds": ["Al–I 2.45 Å, order 1.20"], "charges_e": ["Al +0.46"], "dipole_D": 1.02, "symmetry_number": 2}}, "reaction_enthalpy_at_298_K_kJ_mol": {"ωB97M-V": -31.8, "PW6B95-D3(BJ)": -13.7, "PBE0-D3(BJ)": -20.4, "r²SCAN-D4": -20.4, "CCSD(T)": -19.1, "range": "18.1 kJ/mol, 86% of their mean size", "signs": "agree"}, "of_which_zero_point_kJ_mol": 3.4, "reaction_entropy_at_298_K_J_mol_K": 39.0, "ωB97M-V_reaction_free_energy_at_1_bar_kJ_mol": {"100 °C": -47.0, "200 °C": -51.9, "300 °C": -57.0, "400 °C": -62.2}, "paths": [{"whole_spin": "triplet", "tries": 64, "path": "The lowest found. A lower one may exist.", "stages": [{"no_barrier": "On the potential the free reactants can fall together into the products' complex with no barrier. ωB97X-D3(BJ) single points at 23 places on that approach, from +5 to -101 kJ/mol over those molecules in their lowest spins, show none over 4 kJ/mol, though one between two of them wouldn't show, and that functional and basis tend to bind more than ωB97M-V does."}], "lowest_complexes_found": [{"what": "the products' complex", "enthalpy_over_the_free_reactants_at_298_K_kJ_mol": {"ωB97M-V": -141.2, "PW6B95-D3(BJ)": -131.4, "PBE0-D3(BJ)": -142.3, "r²SCAN-D4": -127.6, "range": "14.7 kJ/mol, 11% of their mean size", "signs": "agree"}, "entropy_at_298_K_J_mol_K": -127.8, "parting": ["Mo–I 4.68 Å, order 0.00", "Al–H 3.34 Å, order 0.00"], "forming": ["Mo–H 1.65 Å, order 0.97", "Al–I 2.46 Å, order 1.17"], "other_bonds_between_the_two": ["Mo–Al 2.88 Å, order 0.28", "Mo–H 1.78 Å, order 0.48", "I–Al 2.61 Å, order 0.62"], "charge_on_the_first_reactants_atoms_e": 0.03, "spin_on_them": 1.94}, {"what": "an intermediate with both the old and the new bonds, off the path that was found", "enthalpy_over_the_free_reactants_at_298_K_kJ_mol": {"ωB97M-V": -104.0, "PW6B95-D3(BJ)": -110.5, "PBE0-D3(BJ)": -114.3, "r²SCAN-D4": -101.7, "range": "12.6 kJ/mol, 12% of their mean size", "signs": "agree"}, "entropy_at_298_K_J_mol_K": -135.7, "parting": ["Mo–I 2.64 Å, order 0.91", "Al–H 1.67 Å, order 0.45"], "forming": ["Mo–H 1.82 Å, order 0.44", "Al–I 2.63 Å, order 0.56"], "other_bonds_between_the_two": ["Mo–Al 2.98 Å, order 0.25"], "charge_on_the_first_reactants_atoms_e": 0.12, "spin_on_them": 1.97}]}], "rates": {"no_saddle": "The methods enter only by the reaction's free energy, so their agreement says nothing of the rate's error.", "°C": [100, 200, 300, 400], "log10_rate_constant_cm3_per_molecule_and_s": {"hard spheres": [-9.4, -9.3, -9.3, -9.3]}, "ωB97M-V_log10_chance_per_collision": [0.0, 0.0, 0.0, 0.0], "ωB97M-V_limited_at_300_°C_by": "the reactants' meeting, so this is only a ceiling, and the need to line up can make the real rate far lower"}, "run_times": ["search over shapes, conformers and spins, with the learned potential OrbMol-v2, 4 runs (4 to 5 atoms): 10 to 14 s each on 4 vCPUs (AMD EPYC, Intel Xeon).", "ωB97X-D3(BJ) relaxations and vibrations, and single points in four functionals, in PySCF, 2 runs (5 atoms): 1,885 to 7,653 s each on 16 vCPUs (AMD EPYC).", "ωB97X-D3(BJ) relaxations and vibrations, and single points in four functionals, in PySCF, 2 runs (4 atoms): 15 to 39 s each on 4 vCPUs (AMD EPYC).", "search for a reaction's path, with the learned potential OrbMol-v2 (9 atoms): 165 s on 16 vCPUs (AMD EPYC).", "ωB97X-D3(BJ) single points along a path, in PySCF (9 atoms): 1,709 s on 8 vCPUs (AMD EPYC).", "ωB97X-D3(BJ) relaxation of a complex, its vibrations, and single points in four functionals, in PySCF, 2 runs (9 atoms): 2,702 to 3,110 s each on 8 vCPUs (AMD EPYC).", "CCSD(T) in a triple-zeta basis, and MP2 in that and a quadruple-zeta one, in PySCF (5 atoms): 5,067 s on 32 vCPUs (AMD EPYC).", "CCSD(T) in a triple-zeta basis, and MP2 in that and a quadruple-zeta one, in PySCF, 2 runs (4 atoms): 7 to 31 s each on 4 vCPUs (AMD EPYC).", "CCSD(T) in a triple-zeta basis, and MP2 in that and a quadruple-zeta one, in PySCF (5 atoms): 3,852 s on 16 vCPUs (Intel Xeon)."]}